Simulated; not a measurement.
{"formula": "CmZnAl3", "space_group": "I4mm", "property": "magnetic ground state among collinear orders", "method": {"name": "r²SCAN", "program": "dft", "known_error": "On compounds of Ce, Yb and the actinides in our tests, it told rightly whether a magnet has a net moment or is an antiferromagnet in 29 of 41, and gave moments to 30 of 43 that have no magnetic order."}, "notes": ["The moments are spins alone, and a site's is that within a sphere whose radius is about 0.4 of its atom's shortest bond.", "The values with spin–orbit coupling rest on a further run, with no atom moved and the spins started along c. All the others leave it out.", "Nearly all the compounds of Cm from which the hull is built are copies of like elements' compounds, so a missing competing phase is likelier than usual.", "r²SCAN can choose the wrong magnetic order in a metal."], "caution": "Some of these results are doubtful; see the notes after them.", "structure": {"cell": {"a": 4.168, "c": 10.996}, "sites": [["Cm", "2a", 0, 0, 0], ["Zn", "2a", 0, 0, 0.3872], ["Al", "2a", 0, 0, 0.6067], ["Al", "4b", 0, 0.5, 0.2541]], "relaxed_in": "r²SCAN", "starting_structure": "a guess, made by putting other elements into another crystal's structure, with its cell estimated from like compounds, by learned potentials and a fit to DFT's volumes"}, "values": {"magnetic_order": "antiferromagnetic", "kind_of_order_is_decided_in_this_method": true, "net_moment_μB_per_formula_unit": 0.0, "site_moments_μB": {"Cm": [6.95, -6.95]}, "with_spin_orbit": {"sizes_of_spin_moments_μB": {"Cm": 6.78}}, "without_it_on_the_same_k_points": {"sizes_of_spin_moments_μB": {"Cm": 6.95}}, "list_of_orders": [{"order": "the ground state's order (spins opposed in none of the Cm–Cm pairs at 4.19 Å and all at 6.20 Å)", "energy_meV_per_magnetic_atom": -11.3}, {"order": "parallel spins", "energy_meV_per_magnetic_atom": 0}, {"order": "spins opposed in all of the Cm–Cm pairs at 4.19 Å and half at 6.20 Å", "energy_meV_per_magnetic_atom": 3.5}, {"order": "spins opposed in half of the Cm–Cm pairs at 4.19 Å and half at 6.20 Å", "energy_meV_per_magnetic_atom": 3.6}]}, "ground_state": {"method": "r²SCAN", "program": "dft", "energy_above_hull_meV_per_atom": 10}, "notes_on_the_results": {"notes": ["By their coarse meshes of k-points, the list's energies can be several meV off.", "Spins are parallel out to 5.89 Å, and opposed in all of the Cm–Cm pairs at 6.24 Å and in none at 8.34 Å. The spins form alternating (001) layers, 5.5 Å apart.", "This is the lowest state found from four collinear starts. The list's distances and energies, per Cm, are from rougher runs with fewer k-points, on the structure relaxed from parallel spins. With the two compared states relaxed and with the full k-points, this state lies 18.3 meV per Cm below parallel spins."]}}